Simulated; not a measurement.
{"formula": "Sc3Pd4Al4", "space_group": "Immm", "property": "Bader charges", "method": {"name": "r²SCAN, with Bader's analysis of the density", "program": "our DFT code", "known_error": "In our tests on over 100 crystals, our DFT code's and VASP's mean charges of an element differed by 0.01 e in the median, and by about 0.3 e at most, in perchlorates, where our DFT code's match a calculation with all the electrons."}, "notes": ["Sites are numbered by element in the order of the structure's list, and are given only where an element's atoms differ by 0.05 e or more.", "A Bader charge is not an oxidation state: in a salt it's usually smaller, and in an alloy it also counts how the atoms share the space.", "Our own script averages the atoms' charges, and gives any maximum of the density on a bond between two like atoms of a non-metal or metalloid to those atoms.", "Electrons between the atoms, as in an electride, count as an atom's unless the density has a maximum there."], "structure": {"cell": {"a": 4.069, "b": 6.918, "c": 13.634}, "sites": [["Sc", "2a", 0, 0, 0], ["Sc", "4j", 0.5, 0, 0.3806], ["Pd", "4h", 0, 0.198, 0.5], ["Pd", "4i", 0, 0, 0.212], ["Al", "8l", 0, 0.2982, 0.3228]], "relaxed_in": "r²SCAN", "starting_structure": "a guess, made by putting other elements into a known structure and scaling its cell"}, "values": {"mean_charges_e": {"Sc": 1.6, "Pd": -2.67, "Al": 1.47}, "charges_of_unlike_sites_e": {"Sc1": 1.67, "Sc2": 1.57, "Pd1": -2.1, "Pd2": -3.25}, "mean_basin_volumes_Å3": {"Sc": 11.8, "Pd": 30.0, "Al": 9.1}}, "ground_state": {"method": "r²SCAN", "program": "our DFT code", "energy_above_hull_meV_per_atom": 90, "magnetic_order": "none"}, "run_times": {"this_property": ["Our DFT code, r²SCAN single point with Bader charges (11 atoms, 480 k-points): 39 s on 4 vCPUs (AMD EPYC)."]}}